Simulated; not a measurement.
{"material": "Pbca ZnAs(010) on Pnma LaGaO₃(100)", "family": "junctions of semiconductors and insulators", "design": {"substrate": "LaGaO3", "film": "ZnAs", "fit": 1}, "method": "One abrupt interface between two stoichiometric slabs in vacuum, at 0 K, with the film strained to the substrate. Indices are on the axes of each space group's standard setting. Each crystal was relaxed beforehand in r²SCAN+rVV10 in VASP. The learned potential PET-MAD ranked its faces and endings, and with D3 chose the arrangement, and but for magnetic metals and some other magnets set the film's thinning and inner displacements and each slab's far face, which DFT holds as they are. r²SCAN+rVV10 in our DFT code (PAW, 480 eV, dipole correction) relaxed up to 6 Å on each side of the interface, and the same atoms of each slab alone, for up to three pairs of endings. The values are those of the pair with the highest work of separation less the cost of its two cuts, which is the potential's less what the bare slabs gain in DFT. Band edges are those of the unstrained bulk crystals in HSE06, plus any spin–orbit shift, lined up by the atoms' potentials in each slab's middle, and followed to the interface along any field there. The spin–orbit shifts of LaGaO₃ and ZnAs are from r²SCAN in VASP.", "check_against_measurements": {"summary": "The valence offsets were compared with published measurements on 103 pairs, whatever face was measured, and the conduction offsets on 40, many of them derived from measured gaps. They were 0.91 and 0.93 eV off (root mean square). Half of the valence offsets were within 0.38 eV, but 19 missed by over 1 eV, and the worst by 3.9 eV. Sorted afterwards, those with a face that is said to be made neutral by a partly filled plane, or with a warning of a field, did no better than predicting no change, and those with a gap of over 6 eV were about 1.2 eV off. The work and the dipole are unchecked. About a fifth of the library was added after this comparison: most of its magnets, ordered alloys and semimetals, every crystal of over 24 atoms, and those with Pr, Nd or a noble gas.", "properties": {"valence offset": {"bar": "missed, with a mean error in a change of 0.92 eV, against a bar of 0.35 and 1.76 for predicting no change", "least_change_taken_as_resolved": "0.95 eV"}, "conduction offset": {"bar": "missed, with a mean error in a change of 0.70 eV, against a bar of 0.35 and 1.42 for predicting no change", "least_change_taken_as_resolved": "0.95 eV"}}}, "warnings": ["Nothing tests how far the two crystals would react in time, or whether this interface could be grown. Other faces, endings or oxygen contents can give very different values."], "caution": "Some of these results are doubtful; see the notes after them.", "substrate": {"formula": "LaGaO3", "space_group": "Pnma", "lattice_lengths_A": [5.491, 7.771, 5.51], "face": "(100)", "cells_in_the_ending": 1, "outer_planes_before_relaxing": "O₂, La₂Ga₂O₂ at 1.5 Å, O₄ at 2.9 Å (the cut goes through a plane of O₄, and leaves it partly filled, with O₂)", "on_the_relaxed_bare_face": "each element's outermost atom lies at a depth of 0.0 Å for O, 1.0 Å for La and 1.0 Å for Ga", "hse06_gap_eV": 5.5, "r2scan_rvv10_gap_without_spin_orbit_coupling_eV": 4.46, "spin_orbit_coupling_included": true, "bare_ionisation_energy_eV": 7.66, "bare_electron_affinity_eV": 2.15}, "film": {"formula": "ZnAs", "space_group": "Pbca", "lattice_lengths_A": [5.661, 7.215, 7.531], "face": "(010)", "cells_in_the_ending": 1, "outer_planes_before_relaxing": "Zn₂, As₂ at 0.3 Å, As₂ at 1.4 Å, Zn₂ at 1.7 Å", "on_the_relaxed_bare_face": "each element's outermost atom lies at a depth of 0.0 Å for As and 0.6 Å for Zn", "note": "The lattice lengths are the unstrained crystal's, and the bare levels the strained film's.", "hse06_gap_eV": 0.91, "r2scan_rvv10_gap_without_spin_orbit_coupling_eV": 0.78, "spin_orbit_coupling_included": true, "bare_ionisation_energy_eV": 4.84, "bare_electron_affinity_eV": 3.93}, "fit": "1 cell of ZnAs(010) on 1 of LaGaO₃(100), with [100] along [001], in 42.8 Å² and 126 atoms; the film is strained by +3.2% and −2.7% in the plane and +0.1% along its normal", "values": {"valence_offset_eV": 3.56, "conduction_offset_eV": -1.03, "work_of_separation_J_per_m2": 1.15, "shortest_distance_across_A": 1.95, "interface_dipole_eV": 0.75, "alignment": "straddling (type I), with the lower conduction edge in ZnAs and the higher valence edge in ZnAs"}, "standard_errors": {}, "definitions": {"valence_offset_eV": "The film's valence edge less the substrate's.", "conduction_offset_eV": "The film's conduction edge less the substrate's.", "work_of_separation_J_per_m2": "The energy to part the interface into two relaxed slabs, with the film still strained.", "shortest_distance_across_A": "The shortest distance between an atom of the substrate and one of the film.", "interface_dipole_eV": "How far joining raises the film's levels against the substrate's, from where a common vacuum level puts them."}, "search": ["the learned potential PET-MAD, with D3's dispersion, relaxed 32 placings of 2 pairs of endings, and has a work of separation of 1.20 J/m² for this one", "LaGaO₃ ends, before relaxing and in one cell of its face, in O₂, La₂Ga₂O₂ at 1.5 Å, O₄ at 2.9 Å (the cut goes through a plane of O₄, and leaves it partly filled, with O₂)", "ZnAs ends, before relaxing and in one cell of its face, in Zn₂, As₂ at 0.3 Å, As₂ at 1.4 Å, Zn₂ at 1.7 Å"], "other_endings": ["in the same DFT with LaGaO₃ ending in O₂, La₂Ga₂O₂ at 1.2 Å, O₄ at 2.6 Å (the cut goes through a plane of O₄, and leaves it partly filled, with O₂), which ranks 0.40 J/m² behind: valence offset +3.22 eV, conduction offset −1.37 eV, dipole +0.53 eV and work of separation 0.72 J/m², with a bare ionisation energy of 7.53 eV for LaGaO₃ and As–O nearest across (its joined cell's furthest atom, of O, moved 1.50 Å; less sure, for a rearranged joined cell and the start of a reaction or of mixing)"], "bonding": "shortest distance across 1.95 Å (Zn–O, the film's atom first); contacts within 1.17 times their covalent radii and 0.7 Å of both atoms' shortest: Zn–O 4.7 per nm² at 1.95–2.04 Å, As–La 7.0 per nm² at 3.20–3.71 Å", "structure": {"cell_A": [[5.51, 0.0, 0.0], [0.0, 7.771, 0.0], [0.0, 0.0, 57.6]], "symbols": "O O La O Ga Ga O La O O O O La O Ga Ga O La O O O O La O Ga Ga O La O O O O La O Ga Ga O La O O O O La O Ga Ga O La O O O O La O Ga Ga O La O O O O La O Ga Ga O La O O Zn Zn As As As As Zn Zn Zn Zn As As As As Zn Zn Zn Zn As As As As Zn Zn Zn Zn As As As As Zn Zn Zn Zn As As As As Zn Zn Zn Zn As As As As Zn Zn Zn Zn As As As As Zn Zn", "substrate_atoms": 70, "positions_from_the_learned_potential_A": [[4.74, 7.75, 7.16], [1.03, 3.9, 7.21], [0.13, 1.85, 8.19], [2.95, 5.83, 8.16], [3.12, 7.73, 8.15], [2.58, 3.89, 8.23], [2.54, 1.77, 8.12], [0.03, 5.76, 8.25], [4.26, 3.64, 9.18], [4.02, 0.18, 9.77], [1.59, 4.05, 9.86], [1.3, 7.52, 9.55], [2.78, 1.92, 10.85], [5.13, 5.77, 10.89], [5.49, 7.73, 10.96], [0.01, 3.88, 10.97], [0.31, 1.94, 10.94], [2.72, 5.89, 11.01], [3.98, 3.59, 12.14], [4.05, 0.28, 12.29], [1.23, 4.17, 12.47], [1.23, 7.48, 12.47], [5.48, 1.94, 13.58], [3.14, 5.83, 13.65], [2.76, 0.0, 13.7], [2.76, 3.89, 13.7], [2.37, 1.94, 13.75], [0.03, 5.83, 13.82], [4.28, 3.6, 14.92], [4.28, 0.29, 14.92], [1.52, 4.17, 15.22], [1.52, 7.48, 15.22], [2.78, 1.94, 16.32], [5.13, 5.83, 16.39], [0.0, 0.0, 16.44], [0.0, 3.89, 16.44], [0.38, 1.94, 16.49], [2.73, 5.83, 16.57], [3.99, 3.6, 17.67], [3.99, 0.29, 17.67], [1.23, 4.17, 17.96], [1.23, 7.48, 17.96], [5.48, 1.94, 19.07], [3.14, 5.83, 19.14], [2.76, 0.0, 19.19], [2.76, 3.89, 19.19], [2.37, 1.94, 19.24], [0.03, 5.83, 19.31], [4.32, 3.63, 20.37], [4.16, 0.26, 20.58], [1.56, 4.11, 20.76], [1.41, 7.55, 20.59], [2.78, 1.93, 21.86], [5.23, 5.84, 21.87], [0.04, 0.02, 21.99], [5.5, 3.91, 21.93], [0.33, 1.99, 22.1], [2.77, 5.86, 21.91], [3.88, 3.83, 23.01], [4.25, 0.13, 23.49], [1.26, 4.26, 23.64], [1.53, 7.43, 23.19], [5.47, 2.07, 24.69], [3.06, 6.18, 25.29], [2.56, 0.11, 24.71], [2.81, 3.84, 24.66], [2.48, 1.97, 24.43], [5.45, 5.92, 24.75], [4.38, 3.93, 25.6], [0.89, 0.1, 25.73], [1.08, 1.82, 49.76], [3.83, 3.73, 49.76], [2.64, 0.07, 50.44], [5.39, 5.49, 50.44], [4.16, 1.44, 49.09], [1.41, 4.12, 49.09], [0.59, 7.27, 48.84], [3.34, 6.05, 48.84], [3.21, 1.86, 46.84], [0.46, 3.7, 46.84], [1.4, 0.03, 46.56], [4.16, 5.52, 46.56], [5.4, 1.62, 45.51], [2.65, 3.94, 45.51], [3.61, 7.57, 45.24], [0.86, 5.76, 45.23], [0.86, 1.88, 43.25], [3.61, 3.68, 43.25], [2.65, 0.05, 42.98], [5.4, 5.51, 42.97], [4.15, 1.61, 41.9], [1.4, 3.94, 41.89], [0.44, 7.57, 41.62], [3.19, 5.76, 41.62], [3.19, 1.87, 39.64], [0.44, 3.68, 39.63], [1.4, 0.05, 39.36], [4.16, 5.5, 39.36], [5.4, 1.62, 38.28], [2.65, 3.94, 38.28], [3.61, 7.57, 38.01], [0.86, 5.76, 38.01], [0.86, 1.88, 36.02], [3.61, 3.68, 36.02], [2.65, 0.05, 35.75], [5.4, 5.51, 35.75], [4.15, 1.61, 34.67], [1.4, 3.94, 34.67], [0.44, 7.57, 34.39], [3.19, 5.76, 34.4], [3.19, 1.87, 32.41], [0.44, 3.68, 32.41], [1.4, 0.05, 32.13], [4.16, 5.5, 32.14], [5.4, 1.65, 31.12], [2.63, 3.95, 31.06], [3.63, 7.57, 30.86], [0.81, 5.76, 30.7], [0.69, 2.02, 28.85], [3.49, 3.62, 28.79], [2.67, 0.03, 28.65], [5.37, 5.38, 28.38], [4.07, 1.58, 27.49], [1.47, 3.86, 27.3], [0.43, 7.66, 27.59], [3.09, 5.78, 27.24]], "relaxed_positions_A": [[4.74, 7.75, 7.16], [1.03, 3.9, 7.21], [0.13, 1.85, 8.19], [2.95, 5.83, 8.16], [3.12, 7.73, 8.15], [2.58, 3.89, 8.23], [2.54, 1.77, 8.12], [0.03, 5.76, 8.25], [4.26, 3.64, 9.18], [4.02, 0.18, 9.77], [1.59, 4.05, 9.86], [1.3, 7.52, 9.55], [2.78, 1.92, 10.85], [5.13, 5.77, 10.89], [5.49, 7.73, 10.96], [0.01, 3.88, 10.97], [0.31, 1.94, 10.94], [2.72, 5.89, 11.01], [3.98, 3.59, 12.14], [4.05, 0.28, 12.29], [1.23, 4.17, 12.47], [1.23, 7.48, 12.47], [5.48, 1.94, 13.58], [3.14, 5.83, 13.65], [2.76, 0.0, 13.7], [2.76, 3.89, 13.7], [2.37, 1.94, 13.75], [0.03, 5.83, 13.82], [4.28, 3.6, 14.92], [4.28, 0.29, 14.92], [1.52, 4.17, 15.22], [1.52, 7.48, 15.22], [2.78, 1.94, 16.32], [5.13, 5.83, 16.39], [0.0, 0.0, 16.44], [0.0, 3.89, 16.44], [0.38, 1.94, 16.49], [2.73, 5.83, 16.57], [3.99, 3.6, 17.67], [3.99, 0.29, 17.67], [1.23, 4.17, 17.96], [1.23, 7.48, 17.96], [5.48, 1.94, 19.07], [3.14, 5.83, 19.14], [2.76, 0.0, 19.19], [2.76, 3.89, 19.19], [2.37, 1.94, 19.24], [0.03, 5.83, 19.31], [4.32, 3.62, 20.36], [4.17, 0.28, 20.56], [1.55, 4.13, 20.75], [1.41, 7.53, 20.58], [2.78, 1.94, 21.87], [5.21, 5.85, 21.86], [0.04, 0.02, 21.97], [5.5, 3.91, 21.93], [0.33, 1.99, 22.07], [2.76, 5.85, 21.94], [3.89, 3.83, 23.01], [4.25, 0.15, 23.48], [1.26, 4.27, 23.6], [1.53, 7.45, 23.17], [5.47, 2.07, 24.68], [3.05, 6.14, 25.23], [2.56, 0.11, 24.71], [2.8, 3.85, 24.68], [2.48, 1.98, 24.41], [5.44, 5.92, 24.73], [4.4, 3.91, 25.59], [0.91, 0.09, 25.71], [1.07, 1.8, 49.77], [3.82, 3.71, 49.78], [2.63, 0.04, 50.45], [5.38, 5.46, 50.45], [4.16, 1.41, 49.1], [1.4, 4.09, 49.1], [0.59, 7.25, 48.85], [3.34, 6.02, 48.85], [3.21, 1.84, 46.86], [0.46, 3.67, 46.86], [1.4, 0.01, 46.58], [4.16, 5.5, 46.58], [5.4, 1.6, 45.53], [2.64, 3.91, 45.53], [3.61, 7.54, 45.25], [0.85, 5.73, 45.25], [0.85, 1.85, 43.27], [3.61, 3.66, 43.26], [2.64, 0.03, 42.99], [5.4, 5.48, 42.99], [4.15, 1.59, 41.92], [1.4, 3.92, 41.91], [0.43, 7.55, 41.63], [3.19, 5.73, 41.64], [3.18, 1.85, 39.66], [0.43, 3.66, 39.65], [1.39, 0.03, 39.37], [4.15, 5.48, 39.38], [5.4, 1.6, 38.3], [2.64, 3.91, 38.3], [3.61, 7.54, 38.03], [0.85, 5.73, 38.02], [0.85, 1.85, 36.04], [3.61, 3.66, 36.04], [2.64, 0.03, 35.77], [5.4, 5.48, 35.76], [4.15, 1.59, 34.69], [1.4, 3.92, 34.68], [0.43, 7.55, 34.41], [3.19, 5.73, 34.41], [3.18, 1.85, 32.43], [0.43, 3.66, 32.42], [1.39, 0.03, 32.15], [4.15, 5.48, 32.15], [5.4, 1.62, 31.12], [2.64, 3.92, 31.06], [3.62, 7.54, 30.87], [0.82, 5.73, 30.73], [0.7, 1.96, 28.84], [3.53, 3.59, 28.76], [2.65, -0.03, 28.66], [5.38, 5.33, 28.4], [4.06, 1.5, 27.49], [1.48, 3.83, 27.3], [0.42, 7.61, 27.58], [3.1, 5.76, 27.23]], "largest_force_eV_per_A": 0.061}, "notes_on_the_results": {"warnings": ["LaGaO₃'s bare levels, and so the dipole, are those of its partly filled plane, and may be far from a real surface's. So may the line-up, where the crystals hardly bond.", "The comparison with measurements had no search of the whole zone, and took every spin–orbit shift from r²SCAN, so it doesn't test how the edges of ZnAs are found here."]}, "run_times": ["structure search with the learned potential PET-MAD and D3 (126 atoms): 480 s on 16 vCPUs (AMD EPYC).", "r²SCAN+rVV10 potentials and edges of a bulk crystal in our DFT code, 2 runs (16 to 20 atoms): 6 to 7 s each on 16 vCPUs (AMD EPYC).", "HSE06 band edges of a bulk crystal in our DFT code (20 atoms): 12 s on 60 vCPUs (AMD EPYC).", "HSE06 band edges of a bulk crystal in our DFT code (16 atoms): 13 s on 16 vCPUs (AMD EPYC).", "r²SCAN+rVV10 relaxation of a slab in our DFT code, 6 runs (56 to 126 atoms): 46 to 2,835 s each on 16 vCPUs (AMD EPYC, Intel Xeon).", "r²SCAN+rVV10 single point of a slab in our DFT code, 5 runs (56 to 126 atoms): 35 to 289 s each on 16 vCPUs (AMD EPYC, Intel Xeon).", "HSE06 band edges of LaGaO₃, at listed points and over the zone, in our DFT code (20 atoms): 25 s on 16 vCPUs (AMD EPYC).", "HSE06 band edges of ZnAs, at listed points and over the zone, in our DFT code (16 atoms): 15 s on 16 vCPUs (AMD EPYC)."]}